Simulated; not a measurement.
{"material": "P4₃2₁2 Y₂Ge₂O₇(001) on R-3m SrNiF₆(10-10)", "family": "junctions of semiconductors and insulators", "design": {"substrate": "SrNiF6", "film": "Y2Ge2O7", "fit": 1}, "method": "One abrupt interface between two stoichiometric slabs in vacuum, at 0 K, with the film strained to the substrate. Indices are on the axes of each space group's standard setting. Each crystal was relaxed beforehand in r²SCAN+rVV10 in VASP. The learned potential PET-MAD ranked its faces and endings, and with D3 chose the arrangement, and but for magnetic metals and some other magnets set the film's thinning and inner displacements and each slab's far face, which DFT holds as they are. r²SCAN+rVV10 in our DFT code (PAW, 480 eV, dipole correction) relaxed up to 6 Å on each side of the interface, and the same atoms of each slab alone, for up to three pairs of endings. The values are those of the pair with the highest work of separation less the cost of its two cuts, which is the potential's less what the bare slabs gain in DFT. That pair's bare film is then compared, by its shape, with a table, made once beforehand, of the substrates that this library's calculations relaxed for the same cut of its face. Here the most like of them lies clearly above the lowest in a cell that tiles this one, of those with no more paired anions. So the film is also started from that lowest slab, strained to fit, and relaxed and run in the same way as the search's. It ends 0.24 J/m² lower, so the work of separation, the film's bare levels and the dipole are that film's. The field that carries the film's band edges to the interface in the joined cell is still fitted with the search's own film. Band edges are those of the unstrained bulk crystals in HSE06, plus any spin–orbit shift, lined up by the atoms' potentials in each slab's middle, and followed to the interface along any field there. The spin–orbit shifts of SrNiF₆ and Y₂Ge₂O₇ are from r²SCAN in VASP.", "check_against_measurements": {"summary": "The valence offsets were compared with published measurements on 103 pairs, whatever face was measured, and the conduction offsets on 40, many of them derived from measured gaps. They were 0.91 and 0.93 eV off (root mean square). Half of the valence offsets were within 0.38 eV, but 19 missed by over 1 eV, and the worst by 3.9 eV. Sorted afterwards, those with a face that is said to be made neutral by a partly filled plane, or with a warning of a field, did no better than predicting no change, and those with a gap of over 6 eV were about 1.2 eV off. The work and the dipole are unchecked. About a fifth of the library was added after this comparison: most of its magnets, ordered alloys and semimetals, every crystal of over 24 atoms, and those with Pr, Nd or a noble gas.", "properties": {"valence offset": {"bar": "missed, with a mean error in a change of 0.92 eV, against a bar of 0.35 and 1.76 for predicting no change", "least_change_taken_as_resolved": "0.95 eV"}, "conduction offset": {"bar": "missed, with a mean error in a change of 0.70 eV, against a bar of 0.35 and 1.42 for predicting no change", "least_change_taken_as_resolved": "0.95 eV"}}}, "warnings": ["Only those faces of Y₂Ge₂O₇ that have small cells were tried, so it may have one of lower energy.", "Nothing tests how far the two crystals would react in time, or whether this interface could be grown. Other faces, endings or oxygen contents can give very different values."], "caution": "Some of these results are doubtful; see the notes after them.", "substrate": {"formula": "SrNiF6", "space_group": "R-3m", "lattice_lengths_A": [7.042, 7.042, 6.602], "face": "(10-10)", "cells_in_the_ending": 1, "outer_planes_before_relaxing": "F, F₂ at 0.7 Å, SrNi at 1.4 Å, F₃ at 2.1 Å (the cut goes through a plane of F₃, and leaves it partly filled, with F)", "on_the_relaxed_bare_face": "each element's outermost atom lies at a depth of 0.0 Å for F, 1.4 Å for Ni and 1.6 Å for Sr", "hse06_gap_eV": 3.84, "r2scan_rvv10_gap_without_spin_orbit_coupling_eV": 2.03, "spin_orbit_coupling_included": true, "bare_ionisation_energy_eV": 10.9, "bare_electron_affinity_eV": 7.07}, "film": {"formula": "Y2Ge2O7", "space_group": "P4_32_12", "lattice_lengths_A": [6.799, 6.799, 12.379], "face": "(001)", "cells_in_the_ending": 1, "outer_planes_before_relaxing": "O, O at 0.3 Å, YGeO at 0.9 Å, O at 2.5 Å (the cut goes through a plane of Y₂Ge₂O₂, and leaves it partly filled, with YGeO)", "on_the_relaxed_bare_face": "each element's outermost atom lies at a depth of 0.0 Å for O, 0.9 Å for Ge and 1.0 Å for Y", "note": "The lattice lengths are the unstrained crystal's, and the bare levels the strained film's.", "hse06_gap_eV": 5.83, "r2scan_rvv10_gap_without_spin_orbit_coupling_eV": 4.65, "spin_orbit_coupling_included": true, "bare_ionisation_energy_eV": 8.8, "bare_electron_affinity_eV": 2.97}, "fit": "1 cell of Y₂Ge₂O₇(001) on 1 of SrNiF₆(10-10), with [010] along [0001], in 46.5 Å² and 138 atoms; the film is strained by +3.6% and −2.9% in the plane and +0.0% along its normal", "values": {"valence_offset_eV": null, "conduction_offset_eV": null, "work_of_separation_J_per_m2": null, "shortest_distance_across_A": 2.25, "interface_dipole_eV": null, "alignment": null}, "standard_errors": {}, "definitions": {"valence_offset_eV": "The film's valence edge less the substrate's.", "conduction_offset_eV": "The film's conduction edge less the substrate's.", "work_of_separation_J_per_m2": "The energy to part the interface into two relaxed slabs, with the film still strained.", "shortest_distance_across_A": "The shortest distance between an atom of the substrate and one of the film.", "interface_dipole_eV": "How far joining raises the film's levels against the substrate's, from where a common vacuum level puts them."}, "search": ["SrNiF₆ ends, before relaxing and in one cell of its face, in F, F₂ at 0.7 Å, SrNi at 1.4 Å, F₃ at 2.1 Å (the cut goes through a plane of F₃, and leaves it partly filled, with F)", "Y₂Ge₂O₇ ends, before relaxing and in one cell of its face, in O, O at 0.3 Å, YGeO at 0.9 Å, O at 2.5 Å (the cut goes through a plane of Y₂Ge₂O₂, and leaves it partly filled, with YGeO)", "Y₂Ge₂O₇ is chiral, and the search may have laid it in either hand"], "other_endings": [], "bonding": "shortest distance across 2.25 Å (Y–F, the film's atom first); contacts within 1.17 times their covalent radii and 0.7 Å of both atoms' shortest: Y–F 6.5 per nm² at 2.25–2.49 Å, O–Sr 4.3 per nm² at 2.65–2.66 Å", "structure": {"cell_A": [[6.602, 0.0, 0.0], [0.0, 7.042, 0.0], [0.0, 0.0, 51.84]], "symbols": "F F F Sr Ni F F F F F F Sr Ni F F F F F F Sr Ni F F F F F F Sr Ni F F F F F F Sr Ni F F F F F F Sr Ni F F F F F F Sr Ni F F F F F F Sr Ni F F F F F F Sr Ni F F F O O Y Ge O O O O Y Ge O O Ge Y O O O O O Y Ge O O Ge Y O O O O O Y Ge O O Ge Y O O O O O Y Ge O O Ge Y O O O O O Y Ge O O Ge Y O O O O Ge Y O O", "substrate_atoms": 72, "positions_from_the_learned_potential_A": [[4.31, 7.03, 6.53], [6.53, 1.2, 7.17], [6.54, 5.85, 7.19], [2.12, 0.0, 8.12], [5.45, 0.0, 7.88], [6.54, 3.51, 8.61], [4.39, 5.77, 8.61], [4.39, 1.27, 8.6], [2.12, 4.73, 9.14], [2.12, 2.31, 9.15], [6.51, 0.01, 9.34], [4.43, 3.52, 10.03], [1.08, 3.52, 9.94], [2.21, 7.04, 10.66], [0.07, 2.3, 10.72], [0.07, 4.75, 10.71], [4.36, 1.22, 11.34], [4.36, 5.82, 11.34], [2.23, 3.53, 11.32], [6.59, 7.04, 12.04], [3.3, 7.04, 12.07], [4.43, 3.52, 12.68], [2.23, 5.81, 12.77], [2.23, 1.23, 12.77], [6.57, 4.75, 13.39], [6.57, 2.29, 13.39], [4.37, 7.04, 13.48], [2.2, 3.52, 14.1], [5.5, 3.52, 14.1], [0.03, 7.04, 14.71], [4.43, 2.29, 14.8], [4.43, 4.75, 14.8], [2.17, 1.23, 15.42], [2.17, 5.81, 15.42], [6.57, 3.52, 15.51], [4.4, 7.04, 16.13], [1.1, 7.04, 16.13], [2.23, 3.52, 16.74], [0.03, 5.81, 16.84], [0.03, 1.23, 16.84], [4.37, 4.75, 17.45], [4.37, 2.29, 17.45], [2.17, 7.04, 17.55], [0.0, 3.52, 18.16], [3.3, 3.52, 18.16], [4.43, 7.04, 18.78], [2.23, 2.29, 18.87], [2.23, 4.75, 18.87], [6.57, 1.23, 19.49], [6.57, 5.81, 19.49], [4.37, 3.5, 19.59], [2.2, 7.03, 20.09], [5.5, 7.03, 20.2], [6.59, 3.67, 20.9], [4.43, 5.79, 20.88], [4.44, 1.19, 20.99], [2.17, 4.75, 21.65], [2.08, 2.29, 21.43], [6.59, 6.97, 21.62], [4.41, 3.54, 22.22], [1.09, 3.49, 22.26], [2.22, 0.04, 23.06], [6.58, 2.25, 22.92], [0.13, 4.67, 23.2], [4.31, 1.25, 23.9], [4.38, 5.86, 23.44], [2.24, 3.24, 23.62], [6.59, 0.08, 24.14], [3.35, 6.88, 24.44], [2.24, 5.53, 25.11], [2.25, 0.94, 25.35], [4.54, 6.67, 25.74], [3.51, 6.18, 44.95], [0.86, 4.69, 45.31], [5.57, 5.38, 44.56], [1.94, 5.69, 44.35], [0.54, 6.78, 43.82], [2.59, 4.8, 42.91], [5.74, 4.8, 42.48], [0.76, 2.26, 41.91], [6.22, 0.14, 41.68], [6.05, 3.36, 41.54], [4.83, 2.11, 41.74], [1.66, 6.76, 41.17], [2.86, 5.49, 41.31], [2.73, 1.79, 41.2], [4.14, 6.65, 40.84], [2.93, 3.98, 40.42], [6.39, 4.04, 39.93], [6.34, 0.28, 39.38], [2.29, 1.51, 39.0], [4.32, 0.21, 38.46], [1.18, 0.25, 38.41], [2.3, 5.97, 38.39], [4.59, 2.49, 38.32], [5.78, 3.74, 38.3], [2.63, 3.74, 38.26], [4.75, 5.07, 37.71], [0.62, 3.61, 37.33], [0.47, 0.51, 36.81], [4.1, 0.49, 36.24], [2.92, 3.17, 35.95], [4.17, 5.32, 35.42], [4.1, 1.99, 35.34], [5.36, 3.19, 35.25], [2.01, 5.64, 35.28], [0.83, 6.92, 35.19], [0.88, 3.57, 35.1], [6.17, 5.83, 34.56], [0.94, 1.37, 34.3], [3.77, 1.35, 33.71], [3.9, 5.12, 33.21], [1.36, 3.86, 32.81], [5.93, 5.16, 32.26], [2.47, 5.12, 32.23], [1.35, 6.45, 32.2], [5.66, 2.88, 32.14], [4.47, 1.63, 32.11], [1.02, 1.63, 32.08], [5.56, 0.3, 31.6], [3.02, 1.65, 31.18], [3.03, 4.79, 30.59], [6.21, 4.9, 30.13], [0.83, 2.23, 29.73], [6.0, 0.05, 29.32], [6.16, 3.39, 29.25], [4.95, 2.14, 29.47], [1.49, 6.76, 28.84], [2.7, 5.49, 28.96], [2.9, 1.71, 28.87], [4.03, 6.61, 28.71], [2.45, 4.06, 28.0], [5.96, 4.05, 27.63], [3.95, 2.09, 26.96], [5.36, 2.97, 26.31], [2.39, 3.31, 25.83], [4.47, 3.76, 25.05], [0.27, 2.21, 25.9]], "relaxed_positions_A": [[4.31, 7.03, 6.53], [6.53, 1.2, 7.17], [6.54, 5.85, 7.19], [2.12, 0.0, 8.12], [5.45, 0.0, 7.88], [6.54, 3.51, 8.61], [4.39, 5.77, 8.61], [4.39, 1.27, 8.6], [2.12, 4.73, 9.14], [2.12, 2.31, 9.15], [6.51, 0.01, 9.34], [4.43, 3.52, 10.03], [1.08, 3.52, 9.94], [2.21, 7.04, 10.66], [0.07, 2.3, 10.72], [0.07, 4.75, 10.71], [4.36, 1.22, 11.34], [4.36, 5.82, 11.34], [2.23, 3.53, 11.32], [6.59, 7.04, 12.04], [3.3, 7.04, 12.07], [4.43, 3.52, 12.68], [2.23, 5.81, 12.77], [2.23, 1.23, 12.77], [6.57, 4.75, 13.39], [6.57, 2.29, 13.39], [4.37, 7.04, 13.48], [2.2, 3.52, 14.1], [5.5, 3.52, 14.1], [0.03, 7.04, 14.71], [4.43, 2.29, 14.8], [4.43, 4.75, 14.8], [2.17, 1.23, 15.42], [2.17, 5.81, 15.42], [6.57, 3.52, 15.51], [4.4, 7.04, 16.13], [1.1, 7.04, 16.13], [2.23, 3.52, 16.74], [0.03, 5.81, 16.84], [0.03, 1.23, 16.84], [4.37, 4.75, 17.45], [4.37, 2.29, 17.45], [2.17, 7.04, 17.55], [0.0, 3.52, 18.16], [3.3, 3.52, 18.16], [4.43, 7.04, 18.78], [2.23, 2.29, 18.87], [2.23, 4.75, 18.87], [6.57, 1.23, 19.49], [6.57, 5.81, 19.49], [4.37, 3.5, 19.58], [2.21, 7.02, 20.2], [5.5, 7.03, 20.19], [6.58, 3.65, 20.88], [4.43, 5.79, 20.86], [4.44, 1.19, 20.96], [2.19, 4.73, 21.63], [2.09, 2.28, 21.41], [6.58, 6.98, 21.61], [4.43, 3.55, 22.34], [1.09, 3.48, 22.24], [2.21, 0.03, 23.01], [6.58, 2.24, 22.89], [0.13, 4.67, 23.16], [4.3, 1.24, 23.88], [4.4, 5.88, 23.39], [2.23, 3.24, 23.61], [6.6, 0.11, 24.2], [3.33, 6.87, 24.39], [2.23, 5.52, 25.03], [2.23, 0.9, 25.3], [4.5, 6.65, 25.7], [3.52, 6.18, 44.93], [0.87, 4.69, 45.29], [5.58, 5.38, 44.54], [1.94, 5.69, 44.33], [0.54, 6.78, 43.8], [2.59, 4.8, 42.89], [5.75, 4.8, 42.46], [0.77, 2.26, 41.89], [6.22, 0.14, 41.66], [6.05, 3.36, 41.52], [4.83, 2.11, 41.72], [1.66, 6.76, 41.15], [2.86, 5.49, 41.29], [2.74, 1.79, 41.18], [4.14, 6.65, 40.82], [2.94, 3.98, 40.4], [6.4, 4.04, 39.91], [6.34, 0.28, 39.36], [2.3, 1.51, 38.98], [4.32, 0.21, 38.44], [1.18, 0.25, 38.4], [2.3, 5.97, 38.37], [4.6, 2.49, 38.3], [5.79, 3.74, 38.28], [2.64, 3.74, 38.24], [4.75, 5.07, 37.69], [0.62, 3.61, 37.31], [0.48, 0.5, 36.79], [4.1, 0.49, 36.22], [2.92, 3.17, 35.93], [4.18, 5.31, 35.4], [4.11, 1.99, 35.32], [5.36, 3.19, 35.23], [2.01, 5.64, 35.26], [0.83, 6.91, 35.17], [0.88, 3.57, 35.09], [6.17, 5.82, 34.54], [0.94, 1.37, 34.28], [3.78, 1.35, 33.69], [3.91, 5.12, 33.19], [1.37, 3.86, 32.79], [5.94, 5.16, 32.24], [2.48, 5.12, 32.21], [1.36, 6.45, 32.18], [5.67, 2.88, 32.12], [4.47, 1.63, 32.09], [1.02, 1.63, 32.06], [5.56, 0.3, 31.55], [3.03, 1.64, 31.13], [3.04, 4.8, 30.56], [6.23, 4.92, 30.08], [0.84, 2.24, 29.69], [6.03, 0.07, 29.32], [6.18, 3.4, 29.21], [4.96, 2.16, 29.39], [1.51, 6.77, 28.78], [2.73, 5.5, 28.94], [2.9, 1.69, 28.87], [4.06, 6.62, 28.68], [2.46, 4.08, 27.96], [5.99, 4.04, 27.56], [3.92, 2.09, 26.89], [5.35, 2.96, 26.28], [2.35, 3.33, 25.85], [4.46, 3.74, 24.99], [0.24, 2.17, 25.83]], "largest_force_eV_per_A": 0.055}, "notes_on_the_results": {"warnings": ["SrNiF₆'s bare levels, and so the dipole, are those of its partly filled plane, and may be far from a real surface's. So may the line-up, where the crystals hardly bond.", "The slab of Y₂Ge₂O₇ carries a field. The values are less sure for that.", "Y₂Ge₂O₇'s bare levels, and so the dipole, are those of its partly filled plane, and may be far from a real surface's. So may the line-up, where the crystals hardly bond.", "The joined cell has rearranged, moving an atom of O in Y₂Ge₂O₇ by 1.7 Å, and another search could end elsewhere.", "Alone, the slab of Y₂Ge₂O₇ has rearranged, moving an atom of O by 2.5 Å. Its bare levels are that slab's, and the work is measured against it.", "The joined cell is the search's own, and wasn't started again from the lower bare film, so it may not be the lowest. A lower one would have a higher work, and could have another line-up and dipole.", "The comparison with measurements had each search's own bare slabs and joined cell, so it doesn't test a work that is found this way."], "why_null": "Values of valence_offset_eV, conduction_offset_eV, work_of_separation_J_per_m2, interface_dipole_eV and alignment that aren't known to be sound are left out."}, "run_times": ["structure search with the learned potential PET-MAD and D3 (138 atoms): 465 s on 16 vCPUs (AMD EPYC).", "r²SCAN+rVV10 potentials and edges of a bulk crystal in our DFT code, 2 runs (8 to 44 atoms): 7 to 14 s each on 16 vCPUs (AMD EPYC).", "HSE06 band edges of a bulk crystal in our DFT code (8 atoms): 7 s on 16 vCPUs (AMD EPYC).", "HSE06 band edges of a bulk crystal in our DFT code (44 atoms): 17 s on 60 vCPUs (AMD EPYC).", "r²SCAN+rVV10 relaxation of a slab in our DFT code, 3 runs (66 to 138 atoms): 74 to 471 s each on 16 vCPUs (AMD EPYC, Intel Xeon).", "r²SCAN+rVV10 single point of a slab in our DFT code, 3 runs (66 to 138 atoms): 73 to 301 s each on 16 vCPUs (Intel Xeon).", "r²SCAN+rVV10 relaxation of the film that starts from the table's slab in our DFT code (66 atoms): 84 s on 16 vCPUs (Intel Xeon).", "r²SCAN+rVV10 single point of the film that starts from the table's slab in our DFT code (66 atoms): 91 s on 16 vCPUs (Intel Xeon).", "HSE06 band edges of SrNiF₆, at listed points and over the zone, in our DFT code (8 atoms): 26 s on 16 vCPUs (Intel Xeon).", "HSE06 band edges of Y₂Ge₂O₇, at listed points and over the zone, in our DFT code (44 atoms): 32 s on 16 vCPUs (AMD EPYC)."]}